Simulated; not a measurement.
{"series": "Diffusion of Cu along interfaces of Ru (hcp)", "what_changes": "the liner or cap", "about": "These values are gathered from the members' own records, and the series may have further members that aren't given here. A pair of members is compared in the methods that have both. The methods disagree on it if two put it in opposite orders, each by more than any stated margin, and it's otherwise too close to tell if one is within that margin. Signs are counted likewise. A percentage is null where the mean size is within the margin. Agreement between methods doesn't show that they're right.", "quantities": [{"quantity": "activation energy in the easiest direction, in eV", "methods_and_checks": [{"for": ["coincidence interface of Ru(0001) with N-terminated TiN(111)", "coincidence interface of Ru(0001) with N-terminated WC-type TaN(0001)", "coincidence interface of Ru(0001) with N-terminated wurtzite AlN(000-1)", "coincidence interface of Ru(0001) with O-terminated α-quartz SiO2(0001)", "coincidence interface of Ru(0001) with Si-terminated 3C-SiC(111)", "coincidence interface of Ru(0001) with Ta-terminated WC-type TaN(0001)", "coincidence interface of Ru(0001) with Ti(0001)", "coincidence interface of Ru(0001) with Ti-terminated TiN(111)", "coincidence interface of Ru(0001) with TiN(001)", "coincidence interface of Ru(0001) with bcc Ta(110)", "coincidence interface of Ru(0001) with β-Si3N4(0001)"], "about": "r²SCAN forms and saddles in the DFT code, from a learned potential's search, with the other methods as single points on those structures, scaled to their own lattices. They're at 0 K, with one defect in a small periodic cell. Each activation energy counts from the lowest state in its own cell, so an interface that binds the mover can have a higher one than the crystal and still carry more. H, B, C, N and O were made to travel only as interstitials. Guests weren't tried inside the liner or cap. This sort missed its lab check, of activation energies along wires' interfaces. Differences between liners or caps were off by 0.39 eV, or 128% of their measured size. Real liners and caps are often amorphous, and ours are crystals."}, {"for": ["coincidence interface of Ru(0001) with two sheets of graphene"], "about": "r²SCAN+rVV10 forms and saddles in the DFT code, from a learned potential's search, with the other methods as single points on those structures, scaled to their own lattices. They're at 0 K, with one defect in a small periodic cell. Each activation energy counts from the lowest state in its own cell, so an interface that binds the mover can have a higher one than the crystal and still carry more. H, B, C, N and O were made to travel only as interstitials. Guests weren't tried inside the liner or cap. This sort missed its lab check, of activation energies along wires' interfaces. Differences between liners or caps were off by 0.39 eV, or 128% of their measured size. Real liners and caps are often amorphous, and ours are crystals."}], "members": [{"member": "coincidence interface of Ru(0001) with N-terminated TiN(111)", "note": "For Cu in place of Ru, with one Ru vacancy, at the interface: the final single point at its highest point along [2-1-10] is magnetic, which lowers it by 0.08 eV in r²SCAN, and it wasn't relaxed in that state.", "r²SCAN": 2.98, "PBEsol": 3.47, "RPBE": 2.84}, {"member": "coincidence interface of Ru(0001) with N-terminated WC-type TaN(0001)", "note": "For Cu in place of Ru, with one Ru vacancy, at the interface: the final single point at its highest point along [2-1-10] is magnetic, which lowers it by 0.05 eV in r²SCAN, and it wasn't relaxed in that state.", "r²SCAN": 2.54, "PBEsol": 2.96, "RPBE": 2.34}, {"member": "coincidence interface of Ru(0001) with N-terminated wurtzite AlN(000-1)", "r²SCAN": 2.96, "PBEsol": 3.29, "RPBE": 2.76}, {"member": "coincidence interface of Ru(0001) with O-terminated α-quartz SiO2(0001)", "note": "For Cu as an interstitial, or on a site beside an interstitial Ru atom, at the interface: in its lowest form the two sides have sheared by 0.4 Å, which one defect couldn't do to a wide interface, so its energy depends on the cell's coverage.", "r²SCAN": 1.06, "PBEsol": 1.22, "RPBE": 1.3}, {"member": "coincidence interface of Ru(0001) with Si-terminated 3C-SiC(111)", "note": "For Cu as an interstitial, or on a site beside an interstitial Ru atom, at the interface: the host can rebuild around it into a structure that is 0.44 eV lower in r²SCAN, at the relaxations' settings. That was set aside, so its forms here are only metastable, and a route through rebuilt ones might have a lower top.", "r²SCAN": 3.44, "PBEsol": 3.47, "RPBE": 3.19}, {"member": "coincidence interface of Ru(0001) with Ta-terminated WC-type TaN(0001)", "note": "For Cu in place of Ru, with one Ru vacancy, at the interface: the host can rebuild around it into a structure that is 0.50 eV lower in r²SCAN, at the relaxations' settings. That was set aside, so its forms here are only metastable, and a route through rebuilt ones might have a lower top.", "r²SCAN": 3.86, "PBEsol": 4.1, "RPBE": 3.59}, {"member": "coincidence interface of Ru(0001) with Ti(0001)", "note": "For Cu as an interstitial, or on a site beside an interstitial Ru atom, at the interface: the host can rebuild around it into a structure that is 2.02 eV lower in r²SCAN, at the relaxations' settings. That was set aside, so its forms here are only metastable, and a route through rebuilt ones might have a lower top.", "r²SCAN": 1.55, "PBEsol": 1.32, "RPBE": 1.5}, {"member": "coincidence interface of Ru(0001) with Ti-terminated TiN(111)", "r²SCAN": 3.93, "PBEsol": 4.13, "RPBE": 3.64}, {"member": "coincidence interface of Ru(0001) with TiN(001)", "r²SCAN": 3.31, "PBEsol": 3.59, "RPBE": 3.02}, {"member": "coincidence interface of Ru(0001) with bcc Ta(110)", "note": "For Cu in place of Ru, with one Ru vacancy, at the interface: the host can rebuild around it into a structure that is 0.75 eV lower in r²SCAN, at the relaxations' settings. That was set aside, so its forms here are only metastable, and a route through rebuilt ones might have a lower top. For Cu as an interstitial, or on a site beside an interstitial Ru atom, at the interface: the host can rebuild around it into a structure that is 1.41 eV lower in r²SCAN, at the relaxations' settings. That was set aside, so its forms here are only metastable, and a route through rebuilt ones might have a lower top.", "r²SCAN": 3.59, "PBEsol": 3.67, "RPBE": 3.32}, {"member": "coincidence interface of Ru(0001) with two sheets of graphene", "note": "For Cu on a site, at the interface: in RPBE+D4, the program warns that its dispersion energy in the cell without the defect may not compare with other structures'. For Cu on a site, at the interface: in RPBE+D4, the program warns that its dispersion energy at its lowest form may not compare with other structures'. For Cu in place of Ru, with one Ru vacancy, at the interface: in RPBE+D4, the program warns that its dispersion energy in the cell without the defect may not compare with other structures'. For Cu in place of Ru, with one Ru vacancy, at the interface: in RPBE+D4, the program warns that its dispersion energy at its lowest form may not compare with other structures'. For Cu in place of Ru, with one Ru vacancy, at the interface: in RPBE+D4, the program warns that its dispersion energy at its highest point along [2-1-10] may not compare with other structures'.", "r²SCAN+rVV10": 3.2, "rev-vdW-DF2": 3.09, "RPBE+D4": 3.13}, {"member": "coincidence interface of Ru(0001) with β-Si3N4(0001)", "r²SCAN": 2.38, "PBEsol": 2.39, "RPBE": 2.33}], "agreement": {"margin": 0.05, "all methods": {"on_each_member's_sign": {"agree": 12, "disagree": 0}, "on_each_pair's_order": {"agree": 50, "too_close_to_tell": 4}}, "PBEsol against r²SCAN": {"on_each_member's_sign": {"agree": 11, "disagree": 0}, "on_each_pair's_order": {"agree": 51, "too_close_to_tell": 3}, "mean_difference": 0.183, "mean_absolute_difference_as_percent_of_the_mean_size": 7.8, "mean_absolute_difference_in_changes_between_members_as_percent_of_their_mean_size": 22.5}, "RPBE against r²SCAN": {"on_each_member's_sign": {"agree": 11, "disagree": 0}, "on_each_pair's_order": {"agree": 52, "disagree": 0, "too_close_to_tell": 3}, "mean_difference": -0.161, "mean_absolute_difference_as_percent_of_the_mean_size": 7.1, "mean_absolute_difference_in_changes_between_members_as_percent_of_their_mean_size": 15.6}}}, {"quantity": "segregation energy of the lowest state, in eV (negative where it's bound)", "methods_and_checks": [{"for": ["coincidence interface of Ru(0001) with N-terminated TiN(111)", "coincidence interface of Ru(0001) with N-terminated WC-type TaN(0001)", "coincidence interface of Ru(0001) with N-terminated wurtzite AlN(000-1)", "coincidence interface of Ru(0001) with O-terminated α-quartz SiO2(0001)", "coincidence interface of Ru(0001) with Si-terminated 3C-SiC(111)", "coincidence interface of Ru(0001) with Ta-terminated WC-type TaN(0001)", "coincidence interface of Ru(0001) with Ti(0001)", "coincidence interface of Ru(0001) with Ti-terminated TiN(111)", "coincidence interface of Ru(0001) with TiN(001)", "coincidence interface of Ru(0001) with bcc Ta(110)", "coincidence interface of Ru(0001) with β-Si3N4(0001)"], "about": "r²SCAN forms and saddles in the DFT code, from a learned potential's search, with the other methods as single points on those structures, scaled to their own lattices. They're at 0 K, with one defect in a small periodic cell. Each activation energy counts from the lowest state in its own cell, so an interface that binds the mover can have a higher one than the crystal and still carry more. H, B, C, N and O were made to travel only as interstitials. Guests weren't tried inside the liner or cap. This sort missed its lab check, of activation energies along wires' interfaces. Differences between liners or caps were off by 0.39 eV, or 128% of their measured size. Real liners and caps are often amorphous, and ours are crystals."}, {"for": ["coincidence interface of Ru(0001) with two sheets of graphene"], "about": "r²SCAN+rVV10 forms and saddles in the DFT code, from a learned potential's search, with the other methods as single points on those structures, scaled to their own lattices. They're at 0 K, with one defect in a small periodic cell. Each activation energy counts from the lowest state in its own cell, so an interface that binds the mover can have a higher one than the crystal and still carry more. H, B, C, N and O were made to travel only as interstitials. Guests weren't tried inside the liner or cap. This sort missed its lab check, of activation energies along wires' interfaces. Differences between liners or caps were off by 0.39 eV, or 128% of their measured size. Real liners and caps are often amorphous, and ours are crystals."}], "members": [{"member": "coincidence interface of Ru(0001) with N-terminated TiN(111)", "note": "For Cu in place of Ru, with one Ru vacancy, at the interface: the final single point at its highest point along [2-1-10] is magnetic, which lowers it by 0.08 eV in r²SCAN, and it wasn't relaxed in that state."}, {"member": "coincidence interface of Ru(0001) with N-terminated WC-type TaN(0001)", "note": "For Cu in place of Ru, with one Ru vacancy, at the interface: the final single point at its highest point along [2-1-10] is magnetic, which lowers it by 0.05 eV in r²SCAN, and it wasn't relaxed in that state."}, {"member": "coincidence interface of Ru(0001) with N-terminated wurtzite AlN(000-1)"}, {"member": "coincidence interface of Ru(0001) with O-terminated α-quartz SiO2(0001)", "note": "For Cu as an interstitial, or on a site beside an interstitial Ru atom, at the interface: in its lowest form the two sides have sheared by 0.4 Å, which one defect couldn't do to a wide interface, so its energy depends on the cell's coverage."}, {"member": "coincidence interface of Ru(0001) with Si-terminated 3C-SiC(111)", "note": "For Cu as an interstitial, or on a site beside an interstitial Ru atom, at the interface: the host can rebuild around it into a structure that is 0.44 eV lower in r²SCAN, at the relaxations' settings. That was set aside, so its forms here are only metastable, and a route through rebuilt ones might have a lower top."}, {"member": "coincidence interface of Ru(0001) with Ta-terminated WC-type TaN(0001)", "note": "For Cu in place of Ru, with one Ru vacancy, at the interface: the host can rebuild around it into a structure that is 0.50 eV lower in r²SCAN, at the relaxations' settings. That was set aside, so its forms here are only metastable, and a route through rebuilt ones might have a lower top."}, {"member": "coincidence interface of Ru(0001) with Ti(0001)", "note": "For Cu as an interstitial, or on a site beside an interstitial Ru atom, at the interface: the host can rebuild around it into a structure that is 2.02 eV lower in r²SCAN, at the relaxations' settings. That was set aside, so its forms here are only metastable, and a route through rebuilt ones might have a lower top."}, {"member": "coincidence interface of Ru(0001) with Ti-terminated TiN(111)"}, {"member": "coincidence interface of Ru(0001) with TiN(001)", "r²SCAN": -1.31, "PBEsol": -1.39, "RPBE": -1.22}, {"member": "coincidence interface of Ru(0001) with bcc Ta(110)", "note": "For Cu in place of Ru, with one Ru vacancy, at the interface: the host can rebuild around it into a structure that is 0.75 eV lower in r²SCAN, at the relaxations' settings. That was set aside, so its forms here are only metastable, and a route through rebuilt ones might have a lower top. For Cu as an interstitial, or on a site beside an interstitial Ru atom, at the interface: the host can rebuild around it into a structure that is 1.41 eV lower in r²SCAN, at the relaxations' settings. That was set aside, so its forms here are only metastable, and a route through rebuilt ones might have a lower top."}, {"member": "coincidence interface of Ru(0001) with two sheets of graphene", "note": "For Cu on a site, at the interface: in RPBE+D4, the program warns that its dispersion energy in the cell without the defect may not compare with other structures'. For Cu on a site, at the interface: in RPBE+D4, the program warns that its dispersion energy at its lowest form may not compare with other structures'. For Cu in place of Ru, with one Ru vacancy, at the interface: in RPBE+D4, the program warns that its dispersion energy in the cell without the defect may not compare with other structures'. For Cu in place of Ru, with one Ru vacancy, at the interface: in RPBE+D4, the program warns that its dispersion energy at its lowest form may not compare with other structures'. For Cu in place of Ru, with one Ru vacancy, at the interface: in RPBE+D4, the program warns that its dispersion energy at its highest point along [2-1-10] may not compare with other structures'."}, {"member": "coincidence interface of Ru(0001) with β-Si3N4(0001)"}]}, {"quantity": "activation energy in the easiest direction less the perfect crystal's, in eV", "methods_and_checks": [{"for": ["coincidence interface of Ru(0001) with N-terminated TiN(111)", "coincidence interface of Ru(0001) with N-terminated WC-type TaN(0001)", "coincidence interface of Ru(0001) with N-terminated wurtzite AlN(000-1)", "coincidence interface of Ru(0001) with O-terminated α-quartz SiO2(0001)", "coincidence interface of Ru(0001) with Si-terminated 3C-SiC(111)", "coincidence interface of Ru(0001) with Ta-terminated WC-type TaN(0001)", "coincidence interface of Ru(0001) with Ti(0001)", "coincidence interface of Ru(0001) with Ti-terminated TiN(111)", "coincidence interface of Ru(0001) with TiN(001)", "coincidence interface of Ru(0001) with bcc Ta(110)", "coincidence interface of Ru(0001) with β-Si3N4(0001)"], "about": "r²SCAN forms and saddles in the DFT code, from a learned potential's search, with the other methods as single points on those structures, scaled to their own lattices. They're at 0 K, with one defect in a small periodic cell. Each activation energy counts from the lowest state in its own cell, so an interface that binds the mover can have a higher one than the crystal and still carry more. H, B, C, N and O were made to travel only as interstitials. Guests weren't tried inside the liner or cap. This sort missed its lab check, of activation energies along wires' interfaces. Differences between liners or caps were off by 0.39 eV, or 128% of their measured size. Real liners and caps are often amorphous, and ours are crystals."}, {"for": ["coincidence interface of Ru(0001) with two sheets of graphene"], "about": "r²SCAN+rVV10 forms and saddles in the DFT code, from a learned potential's search, with the other methods as single points on those structures, scaled to their own lattices. They're at 0 K, with one defect in a small periodic cell. Each activation energy counts from the lowest state in its own cell, so an interface that binds the mover can have a higher one than the crystal and still carry more. H, B, C, N and O were made to travel only as interstitials. Guests weren't tried inside the liner or cap. This sort missed its lab check, of activation energies along wires' interfaces. Differences between liners or caps were off by 0.39 eV, or 128% of their measured size. Real liners and caps are often amorphous, and ours are crystals."}], "members": [{"member": "coincidence interface of Ru(0001) with N-terminated TiN(111)", "note": "For Cu in place of Ru, with one Ru vacancy, at the interface: the final single point at its highest point along [2-1-10] is magnetic, which lowers it by 0.08 eV in r²SCAN, and it wasn't relaxed in that state.", "r²SCAN": -1.76, "PBEsol": -1.55, "RPBE": -1.59}, {"member": "coincidence interface of Ru(0001) with N-terminated WC-type TaN(0001)", "note": "For Cu in place of Ru, with one Ru vacancy, at the interface: the final single point at its highest point along [2-1-10] is magnetic, which lowers it by 0.05 eV in r²SCAN, and it wasn't relaxed in that state.", "r²SCAN": -2.2, "PBEsol": -2.06, "RPBE": -2.1}, {"member": "coincidence interface of Ru(0001) with N-terminated wurtzite AlN(000-1)", "r²SCAN": -1.78, "PBEsol": -1.73, "RPBE": -1.68}, {"member": "coincidence interface of Ru(0001) with O-terminated α-quartz SiO2(0001)", "note": "For Cu as an interstitial, or on a site beside an interstitial Ru atom, at the interface: in its lowest form the two sides have sheared by 0.4 Å, which one defect couldn't do to a wide interface, so its energy depends on the cell's coverage.", "r²SCAN": -3.69, "PBEsol": -3.8, "RPBE": -3.13}, {"member": "coincidence interface of Ru(0001) with Si-terminated 3C-SiC(111)", "note": "For Cu as an interstitial, or on a site beside an interstitial Ru atom, at the interface: the host can rebuild around it into a structure that is 0.44 eV lower in r²SCAN, at the relaxations' settings. That was set aside, so its forms here are only metastable, and a route through rebuilt ones might have a lower top.", "r²SCAN": -1.3, "PBEsol": -1.55, "RPBE": -1.24}, {"member": "coincidence interface of Ru(0001) with Ta-terminated WC-type TaN(0001)", "note": "For Cu in place of Ru, with one Ru vacancy, at the interface: the host can rebuild around it into a structure that is 0.50 eV lower in r²SCAN, at the relaxations' settings. That was set aside, so its forms here are only metastable, and a route through rebuilt ones might have a lower top.", "r²SCAN": -0.88, "PBEsol": -0.92, "RPBE": -0.85}, {"member": "coincidence interface of Ru(0001) with Ti(0001)", "note": "For Cu as an interstitial, or on a site beside an interstitial Ru atom, at the interface: the host can rebuild around it into a structure that is 2.02 eV lower in r²SCAN, at the relaxations' settings. That was set aside, so its forms here are only metastable, and a route through rebuilt ones might have a lower top.", "r²SCAN": -3.19, "PBEsol": -3.69, "RPBE": -2.93}, {"member": "coincidence interface of Ru(0001) with Ti-terminated TiN(111)", "r²SCAN": -0.82, "PBEsol": -0.89, "RPBE": -0.8}, {"member": "coincidence interface of Ru(0001) with TiN(001)", "r²SCAN": -1.44, "PBEsol": -1.43, "RPBE": -1.41}, {"member": "coincidence interface of Ru(0001) with bcc Ta(110)", "note": "For Cu in place of Ru, with one Ru vacancy, at the interface: the host can rebuild around it into a structure that is 0.75 eV lower in r²SCAN, at the relaxations' settings. That was set aside, so its forms here are only metastable, and a route through rebuilt ones might have a lower top. For Cu as an interstitial, or on a site beside an interstitial Ru atom, at the interface: the host can rebuild around it into a structure that is 1.41 eV lower in r²SCAN, at the relaxations' settings. That was set aside, so its forms here are only metastable, and a route through rebuilt ones might have a lower top.", "r²SCAN": -1.15, "PBEsol": -1.35, "RPBE": -1.12}, {"member": "coincidence interface of Ru(0001) with two sheets of graphene", "note": "For Cu on a site, at the interface: in RPBE+D4, the program warns that its dispersion energy in the cell without the defect may not compare with other structures'. For Cu on a site, at the interface: in RPBE+D4, the program warns that its dispersion energy at its lowest form may not compare with other structures'. For Cu in place of Ru, with one Ru vacancy, at the interface: in RPBE+D4, the program warns that its dispersion energy in the cell without the defect may not compare with other structures'. For Cu in place of Ru, with one Ru vacancy, at the interface: in RPBE+D4, the program warns that its dispersion energy at its lowest form may not compare with other structures'. For Cu in place of Ru, with one Ru vacancy, at the interface: in RPBE+D4, the program warns that its dispersion energy at its highest point along [2-1-10] may not compare with other structures'.", "r²SCAN+rVV10": -1.76, "rev-vdW-DF2": -1.66, "RPBE+D4": -2.04}, {"member": "coincidence interface of Ru(0001) with β-Si3N4(0001)", "r²SCAN": -2.37, "PBEsol": -2.63, "RPBE": -2.1}], "agreement": {"margin": 0.05, "all methods": {"on_each_member's_sign": {"agree": 12, "disagree": 0}, "on_each_pair's_order": {"agree": 50, "too_close_to_tell": 4}}, "PBEsol against r²SCAN": {"on_each_member's_sign": {"agree": 11, "disagree": 0}, "on_each_pair's_order": {"agree": 51, "too_close_to_tell": 3}, "mean_difference": -0.0927, "mean_absolute_difference_as_percent_of_the_mean_size": 8.9, "mean_absolute_difference_in_changes_between_members_as_percent_of_their_mean_size": 22.3}, "RPBE against r²SCAN": {"on_each_member's_sign": {"agree": 11, "disagree": 0}, "on_each_pair's_order": {"agree": 52, "disagree": 0, "too_close_to_tell": 3}, "mean_difference": 0.148, "mean_absolute_difference_as_percent_of_the_mean_size": 7.9, "mean_absolute_difference_in_changes_between_members_as_percent_of_their_mean_size": 15.9}}}, {"quantity": "activation energy of that mover's dilute flux in the easiest direction less the perfect crystal's, in eV (with the segregation energy counted)", "methods_and_checks": [{"for": ["coincidence interface of Ru(0001) with N-terminated TiN(111)", "coincidence interface of Ru(0001) with N-terminated WC-type TaN(0001)", "coincidence interface of Ru(0001) with N-terminated wurtzite AlN(000-1)", "coincidence interface of Ru(0001) with O-terminated α-quartz SiO2(0001)", "coincidence interface of Ru(0001) with Si-terminated 3C-SiC(111)", "coincidence interface of Ru(0001) with Ta-terminated WC-type TaN(0001)", "coincidence interface of Ru(0001) with Ti(0001)", "coincidence interface of Ru(0001) with Ti-terminated TiN(111)", "coincidence interface of Ru(0001) with TiN(001)", "coincidence interface of Ru(0001) with bcc Ta(110)", "coincidence interface of Ru(0001) with β-Si3N4(0001)"], "about": "r²SCAN forms and saddles in the DFT code, from a learned potential's search, with the other methods as single points on those structures, scaled to their own lattices. They're at 0 K, with one defect in a small periodic cell. Each activation energy counts from the lowest state in its own cell, so an interface that binds the mover can have a higher one than the crystal and still carry more. H, B, C, N and O were made to travel only as interstitials. Guests weren't tried inside the liner or cap. This sort missed its lab check, of activation energies along wires' interfaces. Differences between liners or caps were off by 0.39 eV, or 128% of their measured size. Real liners and caps are often amorphous, and ours are crystals."}, {"for": ["coincidence interface of Ru(0001) with two sheets of graphene"], "about": "r²SCAN+rVV10 forms and saddles in the DFT code, from a learned potential's search, with the other methods as single points on those structures, scaled to their own lattices. They're at 0 K, with one defect in a small periodic cell. Each activation energy counts from the lowest state in its own cell, so an interface that binds the mover can have a higher one than the crystal and still carry more. H, B, C, N and O were made to travel only as interstitials. Guests weren't tried inside the liner or cap. This sort missed its lab check, of activation energies along wires' interfaces. Differences between liners or caps were off by 0.39 eV, or 128% of their measured size. Real liners and caps are often amorphous, and ours are crystals."}], "members": [{"member": "coincidence interface of Ru(0001) with N-terminated TiN(111)", "note": "For Cu in place of Ru, with one Ru vacancy, at the interface: the final single point at its highest point along [2-1-10] is magnetic, which lowers it by 0.08 eV in r²SCAN, and it wasn't relaxed in that state.", "r²SCAN": -2.55, "PBEsol": -2.28, "RPBE": -2.34}, {"member": "coincidence interface of Ru(0001) with N-terminated WC-type TaN(0001)", "note": "For Cu in place of Ru, with one Ru vacancy, at the interface: the final single point at its highest point along [2-1-10] is magnetic, which lowers it by 0.05 eV in r²SCAN, and it wasn't relaxed in that state.", "r²SCAN": -3.1, "PBEsol": -2.92, "RPBE": -2.94}, {"member": "coincidence interface of Ru(0001) with N-terminated wurtzite AlN(000-1)", "r²SCAN": -2.42, "PBEsol": -2.41, "RPBE": -2.32}, {"member": "coincidence interface of Ru(0001) with O-terminated α-quartz SiO2(0001)", "note": "For Cu as an interstitial, or on a site beside an interstitial Ru atom, at the interface: in its lowest form the two sides have sheared by 0.4 Å, which one defect couldn't do to a wide interface, so its energy depends on the cell's coverage.", "r²SCAN": -4.63, "PBEsol": -4.8, "RPBE": -4.03}, {"member": "coincidence interface of Ru(0001) with Si-terminated 3C-SiC(111)", "note": "For Cu as an interstitial, or on a site beside an interstitial Ru atom, at the interface: the host can rebuild around it into a structure that is 0.44 eV lower in r²SCAN, at the relaxations' settings. That was set aside, so its forms here are only metastable, and a route through rebuilt ones might have a lower top.", "r²SCAN": -2.04, "PBEsol": -2.33, "RPBE": -1.93}, {"member": "coincidence interface of Ru(0001) with Ta-terminated WC-type TaN(0001)", "note": "For Cu in place of Ru, with one Ru vacancy, at the interface: the host can rebuild around it into a structure that is 0.50 eV lower in r²SCAN, at the relaxations' settings. That was set aside, so its forms here are only metastable, and a route through rebuilt ones might have a lower top.", "r²SCAN": -1.62, "PBEsol": -1.67, "RPBE": -1.49}, {"member": "coincidence interface of Ru(0001) with Ti(0001)", "note": "For Cu as an interstitial, or on a site beside an interstitial Ru atom, at the interface: the host can rebuild around it into a structure that is 2.02 eV lower in r²SCAN, at the relaxations' settings. That was set aside, so its forms here are only metastable, and a route through rebuilt ones might have a lower top.", "r²SCAN": -3.8, "PBEsol": -4.3, "RPBE": -3.48}, {"member": "coincidence interface of Ru(0001) with Ti-terminated TiN(111)", "r²SCAN": -1.44, "PBEsol": -1.55, "RPBE": -1.38}, {"member": "coincidence interface of Ru(0001) with TiN(001)", "r²SCAN": -2.75, "PBEsol": -2.82, "RPBE": -2.63}, {"member": "coincidence interface of Ru(0001) with bcc Ta(110)", "note": "For Cu in place of Ru, with one Ru vacancy, at the interface: the host can rebuild around it into a structure that is 0.75 eV lower in r²SCAN, at the relaxations' settings. That was set aside, so its forms here are only metastable, and a route through rebuilt ones might have a lower top. For Cu as an interstitial, or on a site beside an interstitial Ru atom, at the interface: the host can rebuild around it into a structure that is 1.41 eV lower in r²SCAN, at the relaxations' settings. That was set aside, so its forms here are only metastable, and a route through rebuilt ones might have a lower top.", "r²SCAN": -1.66, "PBEsol": -1.88, "RPBE": -1.59}, {"member": "coincidence interface of Ru(0001) with two sheets of graphene", "note": "For Cu on a site, at the interface: in RPBE+D4, the program warns that its dispersion energy in the cell without the defect may not compare with other structures'. For Cu on a site, at the interface: in RPBE+D4, the program warns that its dispersion energy at its lowest form may not compare with other structures'. For Cu in place of Ru, with one Ru vacancy, at the interface: in RPBE+D4, the program warns that its dispersion energy in the cell without the defect may not compare with other structures'. For Cu in place of Ru, with one Ru vacancy, at the interface: in RPBE+D4, the program warns that its dispersion energy at its lowest form may not compare with other structures'. For Cu in place of Ru, with one Ru vacancy, at the interface: in RPBE+D4, the program warns that its dispersion energy at its highest point along [2-1-10] may not compare with other structures'.", "r²SCAN+rVV10": -2.76, "rev-vdW-DF2": -2.66, "RPBE+D4": -3.06}, {"member": "coincidence interface of Ru(0001) with β-Si3N4(0001)", "r²SCAN": -3.34, "PBEsol": -3.59, "RPBE": -3.05}], "agreement": {"margin": 0.05, "all methods": {"on_each_member's_sign": {"agree": 12, "disagree": 0}, "on_each_pair's_order": {"agree": 52, "too_close_to_tell": 2}}, "PBEsol against r²SCAN": {"on_each_member's_sign": {"agree": 11, "disagree": 0}, "on_each_pair's_order": {"agree": 52, "too_close_to_tell": 2}, "mean_difference": -0.109, "mean_absolute_difference_as_percent_of_the_mean_size": 7.2, "mean_absolute_difference_in_changes_between_members_as_percent_of_their_mean_size": 21.6}, "RPBE against r²SCAN": {"on_each_member's_sign": {"agree": 11, "disagree": 0}, "on_each_pair's_order": {"agree": 53, "disagree": 0, "too_close_to_tell": 2}, "mean_difference": 0.197, "mean_absolute_difference_as_percent_of_the_mean_size": 7.4, "mean_absolute_difference_in_changes_between_members_as_percent_of_their_mean_size": 14.0}}}]}